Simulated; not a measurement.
{"material": "P4₁2₁2 TeO₂(101) on Pnma Ca₂Si(100)", "family": "junctions of semiconductors and insulators", "design": {"substrate": "Ca2Si", "film": "TeO2", "fit": 1}, "method": "Our DFT code. r²SCAN+rVV10 with PAW at 480 eV and a dipole correction, on two stoichiometric slabs that meet at one interface, in vacuum. A metal's slab is about 12 Å thick, and another's about 18 to 22 Å, or less in the densest crystals. The learned potential PET-MAD, with D3, thins the strained film, relaxes each slab's far face, and searches the placings of a few stored endings. It moves a magnetic metal, and some other magnets, only as a whole, and those thin as a usual metal does. For up to three pairs of endings, DFT then relaxes up to 6 Å on each side of the interface, with the rest of the film rigid, and the same atoms of each slab alone. The values are those of the pair with the highest work of separation less the cost of its two cuts, which is the potential's less what the bare slabs gain in DFT. Band edges are the unstrained bulk crystals' in HSE06, plus spin–orbit shifts from r²SCAN in VASP where an element is as heavy as Cu (in a magnet, only with Se, Br, Te or I). They are lined up by the atoms' potentials in each slab's middle, and followed to the interface along any field there. Where a metal's carriers enter r²SCAN's own bands, they are read just behind the relaxed atoms. The crystals were relaxed once beforehand in VASP's r²SCAN+rVV10, and PET-MAD ranked their faces.", "check_against_measurements": {"summary": "The valence offsets were compared with published measurements on 103 pairs, whatever face was measured, and the conduction offsets on 40, many of them derived from measured gaps. They were 0.91 and 0.93 eV off (root mean square). Half of the valence offsets were within 0.38 eV, but 19 missed by over 1 eV, and the worst by 3.9 eV. Sorted afterwards, those with a face that is said to be made neutral by a partly filled plane, or with a warning of a field, did no better than predicting no change, and those with a gap of over 6 eV were about 1.2 eV off. The work and the dipole are unchecked. About a fifth of the library was added after this comparison: most of its magnets, ordered alloys and semimetals, every crystal of over 24 atoms, and those with Pr, Nd or a noble gas.", "properties": {"valence offset": {"bar": "missed, with a mean error in a change of 0.92 eV, against a bar of 0.35 and 1.76 for predicting no change", "least_change_taken_as_resolved": "0.95 eV"}, "conduction offset": {"bar": "missed, with a mean error in a change of 0.70 eV, against a bar of 0.35 and 1.42 for predicting no change", "least_change_taken_as_resolved": "0.95 eV"}}}, "no_result": "In the learned potential PET-MAD the two crystals' atoms mix at once, so the search found no abrupt interface.", "run_times": ["HSE06 band edges of a bulk crystal in our DFT code, 2 runs (12 atoms): 10 to 19 s each on 16 vCPUs (AMD EPYC, Intel Xeon).", "r²SCAN+rVV10 potentials and edges of a bulk crystal in our DFT code, 2 runs (12 atoms): 5 to 7 s each on 16 vCPUs (AMD EPYC)."]}